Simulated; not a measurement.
{"series": "Thermal ALD from Ru3(CO)12 and Al(CH3CH(CH2)CH3)3", "what_changes": "the film or its face", "about": "These values are gathered from the members' own records, and the series may have further members that aren't given here. A pair of members is compared in the methods that have both. The methods disagree on it if two put it in opposite orders, each by more than any stated margin, and it's otherwise too close to tell if one is within that margin. Signs are counted likewise. A percentage is null where the mean size is within the margin. Agreement between methods doesn't show that they're right.", "quantities": [{"quantity": "the lowest temperature at which the precursor by itself goes on depositing its metal, or a carbide, nitride, oxide or phosphide of it, in K", "methods_and_checks": ["Our own mean-field simulations of thermal ALD on one face of the film, every 25 °C from 50 to 650 °C, with rate constants from plane-wave DFT: rev-vdW-DF2's structures and vibrations, and each functional's single points. Doses are 10 Pa of the precursor for 2 s and 100 Pa of each co-reactant for 10 s. optB88-vdW is close kin to rev-vdW-DF2, and RPBE has no dispersion, which can give a molecule a false barrier to landing. The model has only the film's own surface and buries free carbon only where a quantity says so, so it can miss the decomposition that ends a real window. It assumes that by-products never return, so that an uphill cycle can run, that a dose of Si or B limits itself, and that just one layer of a compound film can react in a cycle, and mixes freely. It also assumes that H and a co-reactant's own species don't crowd the precursor's, though in DFT's layers they do. Many windows rest on that, so a note gives rev-vdW-DF2's value with shared crowding where it differs. Each cycle has its own list of steps, whose choice can change a carbon-bearing precursor's growth hundreds of times, and decide whether there is any. A full layer can jam, since a step's products need their whole size in it, which can give a false lack of growth. Growth can be very sensitive to those sizes: making one residue 7% smaller cut one cycle's a hundredfold, and giving fragments that differ only in H their own sizes, in place of one, moved some onsets by over 200 K, in several functionals alike. Growth counts as the film's where it's near its composition, the precursor doesn't go on depositing with its residues, and no one foreign solid stays favoured, with over one atom a nm² of its foreign elements on the face, through all the doses (in unlimited growth, the precursor's) of the last cycle, or of most of the last ones where they swing. One usually is after some dose, so a real film may be impure. Growth doesn't count as self-limited where a longer dose of the precursor, or of a co-reactant with Al or Zn, was found to raise the deposit steeply, to several layers. All four functionals put every checked deposition from a halide, a carbonyl or RuO4 too far uphill, by about half of its enthalpy's mean size, so a lack of growth, or etching, may be false even where they agree. This model missed our pass mark against published processes (70% of each outcome right, and temperatures within 50 K, better than guessing their median and 75% in order). So did an earlier version, whose cases guided its changes. It ran at its own doses, on flat faces, and is fitted to no case, but wasn't built blind to any. Growth counted, self-limited or not, at any temperature that the paper tried, unless one foreign solid stayed favoured. The figures are rev-vdW-DF2's. Its new cases are too few for a pass. Of 6 processes that grew the metal, it grew it in 3, but all of those are just old cases with one more dose. In 6 that grew an oxide or a nitride, it grew no metal, but nothing else either. For 7 precursors, its temperatures of decomposition were a mean 219 K from the published ones (42% of the absolute temperature; +162 K with its sign), or 120 K (23%; +40 K) if their carbon can become graphite, against 85 K for guessing their median. Many of the published ones are only upper bounds, and one is disputed. On the old cases, which are no test of the changes, it grew the metal in 19 of the 24 that did (RPBE in 4, and rev-vdW-DF2 in 2 if every adsorbate crowds every other), and wrongly in 3 of the 11 that didn't. It was off by 78 K (16%; +58 K) in 18 lowest reported temperatures of growth, against 47 K for guessing, and by 267 K (50%; +255 K) in 8 of decomposition, or 126 K (24%; +37 K) with graphite, against 86 K. Temperatures outside 50 to 650 °C count as those ends, and without graphite 9 of the 15 precursors didn't decompose below 650 °C. Most of the processes that grew the metal burn the ligands of Ru, Rh or Ir, and none confirms the model's growth from a chloride, or of a silicide or an aluminide. The model also missed our pass mark on published processes for Co, Cu, Ni, Pt, W and four nitrides, with no silicide or aluminide among them. They were listed beforehand, but the model was then changed after runs on closely related cycles, and a few weren't calculated. In rev-vdW-DF2 it grew the metal in 13 of 15 that did (7 if every adsorbate crowds every other, and 4 in RPBE), though two of those were only a Cu precursor's own decomposition. The count stayed at 13 until more of nitrogen's steps were added, which made it 14, but that came after these results had been seen, so the gain is no test. It grew the metal in just 2 of 12 more that had been set aside as poorer tests. It grew a conducting nitride in 2 of 10 that did, and only from 450 °C. Of 28 that gave an oxide, another nitride or nothing, it wrongly grew the conductor in 11 (4 with that crowding), and nothing in 14. With O₂ or O₃ as the only co-reactant, all 12 processes of Co, Cu, Ni and W really gave oxides, but it gave the metal in 7. It was off by a mean 122 K (23% of the absolute temperature; +89 K with its sign) in 11 lowest reported temperatures of growth, most of all on the nitrides, against 79 K for guessing their median. In 11 temperatures of decomposition, many only bounds and none on Cu or Ni, it was off by 264 K (51%; +264 K), or 135 K (26%; +84 K) with graphite, against 66 K. Those figures count as 650 °C the 2 that didn't grow below that, and the 7 that didn't decompose (1 with graphite)."], "members": [{"member": "RuAl(100)", "note": "Any metal from the precursor by itself grows at this compound face's rates, though it would soon cover the face, so such growth may be false. The precursor's carbon has no sink in the model's main runs, so any that stays shuts the face, and limits the growth by assumption. A lack of deposition by the precursor alone, or a window's upper end, is therefore no sign that it's stable. In the other limit, if its carbon can also become graphite with no barrier, which may be too easy, the precursor alone first goes on depositing at 425 °C in rev-vdW-DF2. Only bare C atoms and chains become graphite, so any other fragments can jam the face, and delay that by over 100 K.", "rev-vdW-DF2": 698.0, "r²SCAN+rVV10": 773.0, "optB88-vdW": 698.0, "RPBE": 798.0}, {"member": "RuAl(110)", "note": "Perhaps lower in RPBE. Any metal from the precursor by itself grows at this compound face's rates, though it would soon cover the face, so such growth may be false. The precursor's carbon has no sink in the model's main runs, so any that stays shuts the face, and limits the growth by assumption. A lack of deposition by the precursor alone, or a window's upper end, is therefore no sign that it's stable. In the other limit, if its carbon can also become graphite with no barrier, which may be too easy, the precursor alone first goes on depositing at 150 °C in rev-vdW-DF2. Only bare C atoms and chains become graphite, so any other fragments can jam the face, and delay that by over 100 K.", "rev-vdW-DF2": 423.0, "r²SCAN+rVV10": 473.0, "optB88-vdW": 398.0, "RPBE": 323.0}], "agreement": {"margin": 25.0, "all methods but RPBE": {"on_each_member's_sign": {"agree": 2, "disagree": 0}, "on_each_pair's_order": {"agree": 1, "disagree": 0}}, "all methods": {"on_each_member's_sign": {"agree": 2, "disagree": 0}, "on_each_pair's_order": {"agree": 1, "disagree": 0}}, "r²SCAN+rVV10 against rev-vdW-DF2": {"on_each_member's_sign": {"agree": 2, "disagree": 0}, "on_each_pair's_order": {"agree": 1, "disagree": 0}, "mean_difference": 62.5, "mean_absolute_difference_as_percent_of_the_mean_size": 11.2, "mean_absolute_difference_in_changes_between_members_as_percent_of_their_mean_size": 9.1}, "optB88-vdW against rev-vdW-DF2": {"on_each_member's_sign": {"agree": 2, "disagree": 0}, "on_each_pair's_order": {"agree": 1, "disagree": 0}, "mean_difference": -12.5, "mean_absolute_difference_as_percent_of_the_mean_size": 2.2, "mean_absolute_difference_in_changes_between_members_as_percent_of_their_mean_size": 9.1}, "RPBE against rev-vdW-DF2": {"on_each_member's_sign": {"agree": 2, "disagree": 0}, "on_each_pair's_order": {"agree": 1, "disagree": 0}, "mean_difference": 0.0, "mean_absolute_difference_as_percent_of_the_mean_size": 17.8, "mean_absolute_difference_in_changes_between_members_as_percent_of_their_mean_size": 72.7}}}, {"quantity": "the lowest temperature at which the precursor by itself goes on depositing if its carbon can also become graphite with no barrier, in K", "methods_and_checks": ["Our own mean-field simulations of thermal ALD on one face of the film, every 25 °C from 50 to 650 °C, with rate constants from plane-wave DFT: rev-vdW-DF2's structures and vibrations, and each functional's single points. Doses are 10 Pa of the precursor for 2 s and 100 Pa of each co-reactant for 10 s. optB88-vdW is close kin to rev-vdW-DF2, and RPBE has no dispersion, which can give a molecule a false barrier to landing. The model has only the film's own surface and buries free carbon only where a quantity says so, so it can miss the decomposition that ends a real window. It assumes that by-products never return, so that an uphill cycle can run, that a dose of Si or B limits itself, and that just one layer of a compound film can react in a cycle, and mixes freely. It also assumes that H and a co-reactant's own species don't crowd the precursor's, though in DFT's layers they do. Many windows rest on that, so a note gives rev-vdW-DF2's value with shared crowding where it differs. Each cycle has its own list of steps, whose choice can change a carbon-bearing precursor's growth hundreds of times, and decide whether there is any. A full layer can jam, since a step's products need their whole size in it, which can give a false lack of growth. Growth can be very sensitive to those sizes: making one residue 7% smaller cut one cycle's a hundredfold, and giving fragments that differ only in H their own sizes, in place of one, moved some onsets by over 200 K, in several functionals alike. Growth counts as the film's where it's near its composition, the precursor doesn't go on depositing with its residues, and no one foreign solid stays favoured, with over one atom a nm² of its foreign elements on the face, through all the doses (in unlimited growth, the precursor's) of the last cycle, or of most of the last ones where they swing. One usually is after some dose, so a real film may be impure. Growth doesn't count as self-limited where a longer dose of the precursor, or of a co-reactant with Al or Zn, was found to raise the deposit steeply, to several layers. All four functionals put every checked deposition from a halide, a carbonyl or RuO4 too far uphill, by about half of its enthalpy's mean size, so a lack of growth, or etching, may be false even where they agree. This model missed our pass mark against published processes (70% of each outcome right, and temperatures within 50 K, better than guessing their median and 75% in order). So did an earlier version, whose cases guided its changes. It ran at its own doses, on flat faces, and is fitted to no case, but wasn't built blind to any. Growth counted, self-limited or not, at any temperature that the paper tried, unless one foreign solid stayed favoured. The figures are rev-vdW-DF2's. Its new cases are too few for a pass. Of 6 processes that grew the metal, it grew it in 3, but all of those are just old cases with one more dose. In 6 that grew an oxide or a nitride, it grew no metal, but nothing else either. For 7 precursors, its temperatures of decomposition were a mean 219 K from the published ones (42% of the absolute temperature; +162 K with its sign), or 120 K (23%; +40 K) if their carbon can become graphite, against 85 K for guessing their median. Many of the published ones are only upper bounds, and one is disputed. On the old cases, which are no test of the changes, it grew the metal in 19 of the 24 that did (RPBE in 4, and rev-vdW-DF2 in 2 if every adsorbate crowds every other), and wrongly in 3 of the 11 that didn't. It was off by 78 K (16%; +58 K) in 18 lowest reported temperatures of growth, against 47 K for guessing, and by 267 K (50%; +255 K) in 8 of decomposition, or 126 K (24%; +37 K) with graphite, against 86 K. Temperatures outside 50 to 650 °C count as those ends, and without graphite 9 of the 15 precursors didn't decompose below 650 °C. Most of the processes that grew the metal burn the ligands of Ru, Rh or Ir, and none confirms the model's growth from a chloride, or of a silicide or an aluminide. The model also missed our pass mark on published processes for Co, Cu, Ni, Pt, W and four nitrides, with no silicide or aluminide among them. They were listed beforehand, but the model was then changed after runs on closely related cycles, and a few weren't calculated. In rev-vdW-DF2 it grew the metal in 13 of 15 that did (7 if every adsorbate crowds every other, and 4 in RPBE), though two of those were only a Cu precursor's own decomposition. The count stayed at 13 until more of nitrogen's steps were added, which made it 14, but that came after these results had been seen, so the gain is no test. It grew the metal in just 2 of 12 more that had been set aside as poorer tests. It grew a conducting nitride in 2 of 10 that did, and only from 450 °C. Of 28 that gave an oxide, another nitride or nothing, it wrongly grew the conductor in 11 (4 with that crowding), and nothing in 14. With O₂ or O₃ as the only co-reactant, all 12 processes of Co, Cu, Ni and W really gave oxides, but it gave the metal in 7. It was off by a mean 122 K (23% of the absolute temperature; +89 K with its sign) in 11 lowest reported temperatures of growth, most of all on the nitrides, against 79 K for guessing their median. In 11 temperatures of decomposition, many only bounds and none on Cu or Ni, it was off by 264 K (51%; +264 K), or 135 K (26%; +84 K) with graphite, against 66 K. Those figures count as 650 °C the 2 that didn't grow below that, and the 7 that didn't decompose (1 with graphite)."], "members": [{"member": "RuAl(100)", "note": "Any metal from the precursor by itself grows at this compound face's rates, though it would soon cover the face, so such growth may be false. The precursor's carbon has no sink in the model's main runs, so any that stays shuts the face, and limits the growth by assumption. A lack of deposition by the precursor alone, or a window's upper end, is therefore no sign that it's stable. In the other limit, if its carbon can also become graphite with no barrier, which may be too easy, the precursor alone first goes on depositing at 425 °C in rev-vdW-DF2. Only bare C atoms and chains become graphite, so any other fragments can jam the face, and delay that by over 100 K.", "rev-vdW-DF2": 698.0, "r²SCAN+rVV10": 773.0, "optB88-vdW": 698.0, "RPBE": 798.0}, {"member": "RuAl(110)", "note": "Perhaps lower in RPBE. Any metal from the precursor by itself grows at this compound face's rates, though it would soon cover the face, so such growth may be false. The precursor's carbon has no sink in the model's main runs, so any that stays shuts the face, and limits the growth by assumption. A lack of deposition by the precursor alone, or a window's upper end, is therefore no sign that it's stable. In the other limit, if its carbon can also become graphite with no barrier, which may be too easy, the precursor alone first goes on depositing at 150 °C in rev-vdW-DF2. Only bare C atoms and chains become graphite, so any other fragments can jam the face, and delay that by over 100 K.", "rev-vdW-DF2": 423.0, "r²SCAN+rVV10": 473.0, "optB88-vdW": 398.0, "RPBE": 323.0}], "agreement": {"margin": 25.0, "all methods but RPBE": {"on_each_member's_sign": {"agree": 2, "disagree": 0}, "on_each_pair's_order": {"agree": 1, "disagree": 0}}, "all methods": {"on_each_member's_sign": {"agree": 2, "disagree": 0}, "on_each_pair's_order": {"agree": 1, "disagree": 0}}, "r²SCAN+rVV10 against rev-vdW-DF2": {"on_each_member's_sign": {"agree": 2, "disagree": 0}, "on_each_pair's_order": {"agree": 1, "disagree": 0}, "mean_difference": 62.5, "mean_absolute_difference_as_percent_of_the_mean_size": 11.2, "mean_absolute_difference_in_changes_between_members_as_percent_of_their_mean_size": 9.1}, "optB88-vdW against rev-vdW-DF2": {"on_each_member's_sign": {"agree": 2, "disagree": 0}, "on_each_pair's_order": {"agree": 1, "disagree": 0}, "mean_difference": -12.5, "mean_absolute_difference_as_percent_of_the_mean_size": 2.2, "mean_absolute_difference_in_changes_between_members_as_percent_of_their_mean_size": 9.1}, "RPBE against rev-vdW-DF2": {"on_each_member's_sign": {"agree": 2, "disagree": 0}, "on_each_pair's_order": {"agree": 1, "disagree": 0}, "mean_difference": 0.0, "mean_absolute_difference_as_percent_of_the_mean_size": 17.8, "mean_absolute_difference_in_changes_between_members_as_percent_of_their_mean_size": 72.7}}}, {"quantity": "the width of the film's window of self-limited growth up to 400 °C, in K (25 for each temperature in it)", "methods_and_checks": ["Our own mean-field simulations of thermal ALD on one face of the film, every 25 °C from 50 to 650 °C, with rate constants from plane-wave DFT: rev-vdW-DF2's structures and vibrations, and each functional's single points. Doses are 10 Pa of the precursor for 2 s and 100 Pa of each co-reactant for 10 s. optB88-vdW is close kin to rev-vdW-DF2, and RPBE has no dispersion, which can give a molecule a false barrier to landing. The model has only the film's own surface and buries free carbon only where a quantity says so, so it can miss the decomposition that ends a real window. It assumes that by-products never return, so that an uphill cycle can run, that a dose of Si or B limits itself, and that just one layer of a compound film can react in a cycle, and mixes freely. It also assumes that H and a co-reactant's own species don't crowd the precursor's, though in DFT's layers they do. Many windows rest on that, so a note gives rev-vdW-DF2's value with shared crowding where it differs. Each cycle has its own list of steps, whose choice can change a carbon-bearing precursor's growth hundreds of times, and decide whether there is any. A full layer can jam, since a step's products need their whole size in it, which can give a false lack of growth. Growth can be very sensitive to those sizes: making one residue 7% smaller cut one cycle's a hundredfold, and giving fragments that differ only in H their own sizes, in place of one, moved some onsets by over 200 K, in several functionals alike. Growth counts as the film's where it's near its composition, the precursor doesn't go on depositing with its residues, and no one foreign solid stays favoured, with over one atom a nm² of its foreign elements on the face, through all the doses (in unlimited growth, the precursor's) of the last cycle, or of most of the last ones where they swing. One usually is after some dose, so a real film may be impure. Growth doesn't count as self-limited where a longer dose of the precursor, or of a co-reactant with Al or Zn, was found to raise the deposit steeply, to several layers. All four functionals put every checked deposition from a halide, a carbonyl or RuO4 too far uphill, by about half of its enthalpy's mean size, so a lack of growth, or etching, may be false even where they agree. This model missed our pass mark against published processes (70% of each outcome right, and temperatures within 50 K, better than guessing their median and 75% in order). So did an earlier version, whose cases guided its changes. It ran at its own doses, on flat faces, and is fitted to no case, but wasn't built blind to any. Growth counted, self-limited or not, at any temperature that the paper tried, unless one foreign solid stayed favoured. The figures are rev-vdW-DF2's. Its new cases are too few for a pass. Of 6 processes that grew the metal, it grew it in 3, but all of those are just old cases with one more dose. In 6 that grew an oxide or a nitride, it grew no metal, but nothing else either. For 7 precursors, its temperatures of decomposition were a mean 219 K from the published ones (42% of the absolute temperature; +162 K with its sign), or 120 K (23%; +40 K) if their carbon can become graphite, against 85 K for guessing their median. Many of the published ones are only upper bounds, and one is disputed. On the old cases, which are no test of the changes, it grew the metal in 19 of the 24 that did (RPBE in 4, and rev-vdW-DF2 in 2 if every adsorbate crowds every other), and wrongly in 3 of the 11 that didn't. It was off by 78 K (16%; +58 K) in 18 lowest reported temperatures of growth, against 47 K for guessing, and by 267 K (50%; +255 K) in 8 of decomposition, or 126 K (24%; +37 K) with graphite, against 86 K. Temperatures outside 50 to 650 °C count as those ends, and without graphite 9 of the 15 precursors didn't decompose below 650 °C. Most of the processes that grew the metal burn the ligands of Ru, Rh or Ir, and none confirms the model's growth from a chloride, or of a silicide or an aluminide. The model also missed our pass mark on published processes for Co, Cu, Ni, Pt, W and four nitrides, with no silicide or aluminide among them. They were listed beforehand, but the model was then changed after runs on closely related cycles, and a few weren't calculated. In rev-vdW-DF2 it grew the metal in 13 of 15 that did (7 if every adsorbate crowds every other, and 4 in RPBE), though two of those were only a Cu precursor's own decomposition. The count stayed at 13 until more of nitrogen's steps were added, which made it 14, but that came after these results had been seen, so the gain is no test. It grew the metal in just 2 of 12 more that had been set aside as poorer tests. It grew a conducting nitride in 2 of 10 that did, and only from 450 °C. Of 28 that gave an oxide, another nitride or nothing, it wrongly grew the conductor in 11 (4 with that crowding), and nothing in 14. With O₂ or O₃ as the only co-reactant, all 12 processes of Co, Cu, Ni and W really gave oxides, but it gave the metal in 7. It was off by a mean 122 K (23% of the absolute temperature; +89 K with its sign) in 11 lowest reported temperatures of growth, most of all on the nitrides, against 79 K for guessing their median. In 11 temperatures of decomposition, many only bounds and none on Cu or Ni, it was off by 264 K (51%; +264 K), or 135 K (26%; +84 K) with graphite, against 66 K. Those figures count as 650 °C the 2 that didn't grow below that, and the 7 that didn't decompose (1 with graphite)."], "members": [{"member": "RuAl(100)", "note": "Any metal from the precursor by itself grows at this compound face's rates, though it would soon cover the face, so such growth may be false. The precursor's carbon has no sink in the model's main runs, so any that stays shuts the face, and limits the growth by assumption. A lack of deposition by the precursor alone, or a window's upper end, is therefore no sign that it's stable. In the other limit, if its carbon can also become graphite with no barrier, which may be too easy, the precursor alone first goes on depositing at 425 °C in rev-vdW-DF2. Only bare C atoms and chains become graphite, so any other fragments can jam the face, and delay that by over 100 K.", "rev-vdW-DF2": 0.0, "r²SCAN+rVV10": 0.0, "optB88-vdW": 0.0, "RPBE": 0.0}, {"member": "RuAl(110)", "note": "Any metal from the precursor by itself grows at this compound face's rates, though it would soon cover the face, so such growth may be false. The precursor's carbon has no sink in the model's main runs, so any that stays shuts the face, and limits the growth by assumption. A lack of deposition by the precursor alone, or a window's upper end, is therefore no sign that it's stable. In the other limit, if its carbon can also become graphite with no barrier, which may be too easy, the precursor alone first goes on depositing at 150 °C in rev-vdW-DF2. Only bare C atoms and chains become graphite, so any other fragments can jam the face, and delay that by over 100 K. Growth counts as self-limited at 200 °C in r²SCAN+rVV10, though it's unlimited at a lower temperature. Only thresholds tell the two apart, so it may still rise in step with the dose.", "rev-vdW-DF2": 0.0, "r²SCAN+rVV10": 0.0, "optB88-vdW": 0.0, "RPBE": 0.0}], "agreement": {"margin": 25.0, "all methods but RPBE": {"on_each_member's_sign": {"agree": 0, "disagree": 0, "too_close_to_tell": 2}, "on_each_pair's_order": {"agree": 0, "disagree": 0, "too_close_to_tell": 1}}, "all methods": {"on_each_member's_sign": {"agree": 0, "disagree": 0, "too_close_to_tell": 2}, "on_each_pair's_order": {"agree": 0, "disagree": 0, "too_close_to_tell": 1}}, "r²SCAN+rVV10 against rev-vdW-DF2": {"on_each_member's_sign": {"agree": 0, "disagree": 0, "too_close_to_tell": 2}, "on_each_pair's_order": {"agree": 0, "disagree": 0, "too_close_to_tell": 1}, "mean_difference": 0.0, "mean_absolute_difference_as_percent_of_the_mean_size": null, "mean_absolute_difference_in_changes_between_members_as_percent_of_their_mean_size": null}, "optB88-vdW against rev-vdW-DF2": {"on_each_member's_sign": {"agree": 0, "disagree": 0, "too_close_to_tell": 2}, "on_each_pair's_order": {"agree": 0, "disagree": 0, "too_close_to_tell": 1}, "mean_difference": 0.0, "mean_absolute_difference_as_percent_of_the_mean_size": null, "mean_absolute_difference_in_changes_between_members_as_percent_of_their_mean_size": null}, "RPBE against rev-vdW-DF2": {"on_each_member's_sign": {"agree": 0, "disagree": 0, "too_close_to_tell": 2}, "on_each_pair's_order": {"agree": 0, "disagree": 0, "too_close_to_tell": 1}, "mean_difference": 0.0, "mean_absolute_difference_as_percent_of_the_mean_size": null, "mean_absolute_difference_in_changes_between_members_as_percent_of_their_mean_size": null}}}]}